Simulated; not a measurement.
{"formula": "La10Si17", "space_group": "Imm2", "property": "relaxed structure and formation energy", "method": {"name": "r²SCAN", "program": "dft", "known_error": "On alloys and other crystals with few anions or none in our tests, it missed measured formation enthalpies by 0.05 eV per atom and volumes by 1.5% on average. Its competing phases and elements may have used any of our builds. Put on one zero, their energies agreed within 0.13 meV per atom in nine of ten, but about one magnetic run in fifty ended in another state."}, "notes": ["A learned potential took the relaxation's first steps, and DFT finished it. No distortion of lower symmetry was looked for, except any that an order of spins or orbitals brings, so the crystal may be unstable against one.", "The hull is built from a list of measured and predicted phases of these elements, in the same method. Most of those were relaxed by a learned potential and then loosely by DFT, which in a few left the potential's cell as it was.", "The states at the Fermi level are averaged over about 0.1 eV.", "A label such as La1 counts that element's sites, in the structure's order.", "The formation energy is relative to double hcp La and diamond Si.", "Our list of phases has no other structure of this formula, so none was compared."], "values": {"formation_energy_eV_per_atom": -0.747, "energy_above_hull_meV_per_atom": 2, "cohesive_energy_eV_per_atom": 5.14, "band_gap_eV": 0.0, "states_at_fermi_level_per_eV_per_atom": 0.33, "unenhanced_sommerfeld_coefficient_mJ_per_K2_per_mol_of_atoms": 0.78, "density_g_per_cm3": 4.92, "volume_Å3_per_atom": 23.32, "magnetic_order": "none", "dimensions_of_bonding": 3, "is_polar": true, "nearest_neighbours_Å": {"Si–Si": 2.37, "La–Si": 3.16}, "neighbours": {"La1": "11 Si at 3.16 to 3.33 Å", "La2 and La3": "10 Si at 3.16 to 3.30 Å", "Si1, Si2 and Si8": "3 Si at 2.39 to 2.42 Å and 6 La at 3.16 to 3.25 Å", "Si3, Si5, Si6, Si7 and Si10": "2 Si at 2.37 to 2.42 Å (112 to 117° apart) and 6 La at 3.16 to 3.33 Å", "Si4 and Si9": "3 Si at 2.37 to 2.39 Å and 6 La at 3.19 to 3.25 Å"}, "lowest_mixture_of_other_formulas": [{"formula": "La3Si5", "space_group": "P-62c", "share_of_atoms": 0.79, "formation_energy_eV_per_atom": -0.753, "structure_is_by_analogy": true}, {"formula": "La6Si11", "space_group": "P2_1/c", "share_of_atoms": 0.21, "formation_energy_eV_per_atom": -0.733, "structure_is_by_analogy": true}], "energy_above_that_mixture_meV_per_atom": 2}, "structure": {"cell": {"a": 8.805, "b": 20.317, "c": 7.038}, "sites": [["La", "4c", 0.2474, 0, 0], ["La", "8e", 0.2488, 0.4004, 0.0012], ["La", "8e", 0.2492, 0.2997, 0.5007], ["Si", "2a", 0, 0, 0.3247], ["Si", "2a", 0, 0, 0.6684], ["Si", "2b", 0, 0.5, 0.1563], ["Si", "4d", 0, 0.1012, 0.8403], ["Si", "4d", 0, 0.1076, 0.1767], ["Si", "4d", 0, 0.198, 0.653], ["Si", "4d", 0, 0.297, 0.1767], ["Si", "4d", 0, 0.2996, 0.8338], ["Si", "4d", 0, 0.3999, 0.3353], ["Si", "4d", 0, 0.4041, 0.6724]], "relaxed_in": "r²SCAN", "before_relaxation": {"source": "a guess, made by putting other elements into another crystal's structure, and relaxing or resizing it with learned potentials", "space_group": "Imm2", "cell": {"a": 8.754, "b": 20.307, "c": 7.049}, "sites": [["La", "4c", 0.2496, 0, 0], ["La", "8e", 0.2494, 0.4002, 0.002], ["La", "8e", 0.2495, 0.3001, 0.5012], ["Si", "2a", 0, 0, 0.3229], ["Si", "2a", 0, 0, 0.6652], ["Si", "2b", 0, 0.5, 0.1565], ["Si", "4d", 0, 0.1008, 0.8393], ["Si", "4d", 0, 0.1059, 0.1766], ["Si", "4d", 0, 0.1991, 0.6551], ["Si", "4d", 0, 0.2966, 0.1747], ["Si", "4d", 0, 0.2999, 0.8345], ["Si", "4d", 0, 0.3999, 0.3345], ["Si", "4d", 0, 0.4035, 0.6725]]}}, "notes_on_the_results": {"notes": ["The relaxed crystal is itself among the listed phases, one built by analogy with a form of Dy₁₀Si₁₇.", "No lower state came from starting with parallel spins."]}, "run_times": {"relaxation_and_ground_state": ["The learned potential PET-MAD, first guess at the structure, which DFT may not use (27 atoms): 10 s on 4 vCPUs (AMD EPYC).", "r²SCAN single point, 2 runs (27 atoms): 31 s (48 k-points, light settings) and 41 s (16 k-points, spin-polarised) on 4 vCPUs (AMD EPYC).", "r²SCAN single point, 3 runs (27 atoms): from 24 s (48 k-points, spin-polarised, light settings) to 30 s (144 k-points) on 16 vCPUs (AMD EPYC), summing to 79 s.", "r²SCAN relaxation (27 atoms, 72 k-points, 6 steps): 33 s on 16 vCPUs (AMD EPYC).", "r²SCAN single point with band energies (27 atoms, 72 k-points, bands at 78 k-points): 75 s on 16 vCPUs (AMD EPYC).", "Together these used 55 vCPU-minutes."]}}